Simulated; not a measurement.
{"formula": "Ba6Sr8Ni", "space_group": "R-3", "property": "orbital make-up of the electronic states", "method": {"name": "r²SCAN, with Löwdin's projections of the states", "program": "our DFT code", "known_error": "In our tests on 61 crystals, our DFT code and VASP agreed within 0.05 eV on a centre and 1 point on a share nine times in ten, but another choice of orbitals often changes a share by 10 to 60% of itself, and typically moves a centre by 0.1 eV, or by 0.3 for an early metal's d and 0.7 for a metal's p."}, "notes": ["Our DFT code projects the states on free atoms' orbitals, made orthogonal by Löwdin's method, and our own script averages over energy, so counts and shares are approximate.", "The remaining notes are on the crystal's structure and ground state.", "r²SCAN can give a metal moments that are too large, or that the real one lacks, and can choose the wrong order."], "caution": "Some of these results are doubtful; see the notes after them.", "values": {"filled_shells": null, "shares_at_the_fermi_level_percent": null}, "structure": {"cell": {"a": 11.739, "c": 21.554}, "sites": [["Ba", "18f", 0.048, 0.2404, 0.416], ["Sr", "6c", 0, 0, 0.247], ["Sr", "18f", 0.0508, 0.2285, 0.9198], ["Ni", "3a", 0, 0, 0]], "relaxed_in": "r²SCAN", "starting_structure": "a guess, made by putting other elements into another crystal's structure, and relaxing or resizing it with learned potentials"}, "ground_state": {"method": "r²SCAN", "program": "our DFT code", "energy_above_hull_meV_per_atom": 17, "magnetic_order": "antiferromagnetic"}, "notes_on_the_results": {"notes": ["A run for this analysis departs from the ground state's: a moment differs by 0.29 μB. So one of the two isn't converged, or they are in different states. For that reason its figures, which follow, don't count as the crystal's values. Filled states per atom, of the shells that this analysis covers, with their centre, and in brackets their mean energies around the 10% and the 90% mark: Ba 5p, 6.0 electrons at −14.81 eV (−14.95 to −14.71); Ni 3d, 9.2 electrons at −1.44 eV (−1.52 to −1.30). Energies are from the Fermi level, and states are counted down to −12 eV, or −17 for Ba 5p. A shell may have gaps between its marks, and a little weight in a distant band can pull either one far out.", "A run for this analysis departs from the ground state's: a moment differs by 0.29 μB. So one of the two isn't converged, or they are in different states. For that reason its figures, which follow, don't count as the crystal's values. States at the Fermi level, per eV and per atom of each element: Ba 5d 1.077, Sr 4d 0.643 and Ni 3d 0.061. So the states there are 46% Ba 5d, 37% Sr 4d and 17% in other orbitals. The d shells of Ba and Sr are wide enough to take in part of their neighbours' states, so their shares can be too high. All the states, of both spins, per eV and atom: 0.937 at the Fermi level. Below it they average 0.930 over 0.3 eV and 1.268 over 1.5 eV, and above it 1.633 and 1.866. Within 1.5 eV of the Fermi level, and averaged over about 0.1 eV, that density is highest (3.50) at −1.45 eV, and stays above half of that from −1.53 to −1.32 eV, which reaches beyond those 1.5 eV. It is lowest (0.75) at −1.15 eV."]}, "run_times": {"this_property": ["Our DFT code, r²SCAN single point with density of states, 8 runs (30 atoms, 7×7×7 k-mesh for the density of states, spin-polarised): from 12 min (4×4×4 k-mesh) to 51 min (6×6×6 k-mesh) on 16 vCPUs (AMD EPYC), summing to 3.7 h.", "Of these, the runs added for the analysis of the shells (methods run: r²SCAN) used 30 vCPU-hours.", "Of these, the runs added for the analysis of the Fermi level (methods run: r²SCAN) used 30 vCPU-hours.", "A calculation may also rest on runs that weren't added for it."]}}